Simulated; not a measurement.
{"what": "One Cl atom of 5 eV hits a free sheet of graphene, along the normal, as an ion from a plasma would", "aimed_at": "point 1 of an evenly scattered sequence", "series": "Other records change one of the energy, the projectile, the angle, the aim and the surface.", "method": "Born–Oppenheimer dynamics on r²SCAN forces from plane-wave PAW DFT in VASP, at a cutoff of 400 eV, with the PAW files C_GW_new and Cl_h, the Γ point, Gaussian smearing of 0.2 eV and no dipole correction. Our script moved the atoms by velocity Verlet, with a varying time step. The slab was relaxed in r²SCAN, to forces of 0.03 eV/Å, and starts at rest, with no thermal or zero-point motion. The Cl arrives as a neutral atom with 5 eV far from the surface, and stands for an ion that has been neutralised on its way in. It starts spin-polarised, and the total spin is free to change. Atoms over 7.9 Å to the side of the first contact have a weak friction, which takes up what would have spread sideways, unless the projectile has touched them or they're off their sites. Spin-polarised states are tried as atoms come loose. They're also tried every 70 steps while a bond is broken. From 106 fs on, up to 32 more trials come every four steps while a recoil of B, C, N, O, S, Se, Mo or W that has been torn from its bonds has no moment, or has come back with a high spin (when a lower one is tried), and up to 20 of them every ten steps while a bond is broken and there's no spin. A torn recoil counts as loose. If a trial's state is lower, and the atom or group that gains the moment is loose, that gets the difference back as motion, having been pulled back by too high a state. Otherwise the difference is lost. Whatever comes clear of the slab is taken out of the cell, and its energy is corrected for the rest of its way by calculating it and the slab apart. The run ends 60 fs after the last atom had 1 eV or was on its way out, or at a limit of time or steps. It goes on for up to 510 fs after the hardest collision while a halogen, or a projectile heavier than He, is driven in and most of the energy is potential, since it may then rebound. If a bond has changed, or the slab has gained or lost an atom, it's then relaxed with its back held, which is a sudden quench. In the energy's account and the table of steps, what can't get away counts as it was when taken out.", "surface": "The sheet has the bulk crystal's lattice, and hangs free. The cell is C₁₅₀, over 391 Å², and 0.0 Å thick.", "known_errors": "This is one trajectory, and no yield or mean. The first collision changes smoothly with the aim and the energy, but what leaves and what damage stays can change wholly with a shift of a few tenths of an Å, as a real surface's vibrations would bring. The surface is undamaged, where one under a plasma is soon disordered. The electrons stay in their ground state, so an ion's neutralisation energy and any heating of the electrons are left out. The usual cells' sizes and frictions were tested with the learned potential NEP89 and a ZBL repulsion, on 780 impacts of Ar at 25 to 75 eV on 13 surfaces, against cells of about 800 to 1,500 atoms, which for the amorphous ones were wider but no deeper. The projectile's fate was the same in 97%, and the energy that it kept differed by a mean 0.4% of the impact's. Where either cell lost an atom off its top, both lost as many in about 70%. The counts of broken bonds differed by 28% of their mean. The sheet has no substrate, which would stiffen it, and could catch or send back what passes through. This sort of impact hasn't been checked against measurements.", "doubts": ["Some of these results are doubtful; see the notes after them."], "depths": "Depths count down from the host's top, which is the highest atom of its own elements in the slab at rest, outside any loose molecule, and are negative above that. Bonds are judged by distance.", "first_atoms_near_the_line_of_flight_in_r²SCAN": [{"atom": "C", "depth_Å": 0.0, "off_the_line_by_Å": 1.1, "bonded_to": "3 C", "its_shortest_bond_Å": 1.42}, {"atom": "C", "depth_Å": 0.0, "off_the_line_by_Å": 1.11, "bonded_to": "3 C", "its_shortest_bond_Å": 1.42}, {"atom": "C", "depth_Å": 0.0, "off_the_line_by_Å": 1.46, "bonded_to": "3 C", "its_shortest_bond_Å": 1.42}, {"atom": "C", "depth_Å": 0.0, "off_the_line_by_Å": 1.48, "bonded_to": "3 C", "its_shortest_bond_Å": 1.42}], "outcome_in_r²SCAN": "The Cl is reflected, but skims along the surface with 0.20 eV, and its motion along the normal is 0.04 eV short of getting away. It was taken out before it met the surface again, so its fate is open. Nothing else leaves within 156 fs. No bond is left broken or new.", "the_trajectory_in_r²SCAN": {"fs": 156, "steps": 68, "the_projectile's_greatest_depth_Å": -1.5, "its_closest_approaches_Å": {"C": 2.02}, "falls_to_a_lower_electronic_state": ["0.01 eV at 73 fs, of which 0.01 went back into motion"], "what_came_clear": [{"what": "Cl", "through": "the top", "clear_after_fs": 96, "lacks_along_the_normal_to_get_away_eV": 0.04, "kinetic_energy_sideways_eV": 0.2, "cost_of_the_rest_of_its_way_when_taken_out_eV": 1.16}], "greatest_kinetic_energy_of_one_of_the_slab's_atoms_eV": {"C": {"in_the_trajectory": 0.44, "from_a_head-on_collision_of_two_free_atoms": 3.78}}, "where_the_energy_is_at_the_end_eV": {"the_motion_of_all_that_left": 1.32, "the_motion_of_all_that_stayed": 2.95, "potential_energy": 0.53, "taken_up_by_friction": 0.23, "lost_in_changes_of_electronic_state": 0.0, "lost_by_the_total's_error": -0.03}, "some_steps": {"columns": ["fs", "the projectile's depth, Å", "its kinetic energy, eV", "its nearest atom, Å", "the slab's kinetic energy, eV", "the potential energy, eV"], "rows": [[1.3, -3.27, 6.13, "C 3.46", 0.0, -1.13], [12.2, -2.65, 6.03, "C 2.86", 0.0, -1.03], [24.9, -1.96, 4.03, "C 2.27", 0.11, 0.85], [36.4, -1.57, 0.76, "C 2.02", 1.13, 3.12], [54.5, -1.58, 0.67, "C 2.29", 2.86, 1.49], [80.5, -2.18, 1.37, "C 3.25", 2.64, 1.02], [122.1, null, null, null, 2.46, 1.16]]}}, "the_hardest_collision": {"about": "The step with the greatest force on the projectile, before anything had left. Its potential energy counts from the slab at rest and the projectile far away, and is a single point in each method on r²SCAN's structures. ", "fs": 36.4, "depth_Å": -1.57, "nearest_atom": "C", "distance_Å": 2.02, "r²SCAN_force_eV_per_Å": 10.0, "the_projectile's_kinetic_energy_eV": 0.76, "potential_energy_eV": {"r²SCAN": 3.12, "r²SCAN+rVV10": 2.96, "PBEsol": 2.39, "RPBE": 3.33}, "the_methods'_spread": "0.94 eV, which is 19% of the impact's energy"}, "starting_structure": {"about": "36 atoms at and beneath the first contact, relaxed in r²SCAN. All places are in Cartesian Å, with x and y from the aim, and z from the host's top. The line of flight crosses x = y = 0 at z = 2.00.", "cell": [[-18.41, -10.629, 0.0], [0.0, -21.258, 0.0], [0.0, 0.0, 14.0]], "atoms": ["C -1.03 -0.38 0.00", "C 0.20 -1.09 0.00", "C -1.03 1.03 0.00", "C 1.43 -0.38 0.00", "C 0.20 1.74 0.00", "C 1.43 1.03 0.00", "C -2.26 -1.09 0.00", "C 0.20 -2.51 0.00", "C -2.26 1.74 0.00", "C 2.65 -1.09 0.00", "C 0.20 3.16 0.00", "C 2.65 1.74 0.00", "C -2.26 -2.51 0.00", "C -1.03 -3.22 0.00", "C -3.48 -0.38 0.00", "C 1.43 -3.22 0.00", "C -3.48 1.03 0.00", "C 2.65 -2.51 0.00", "C -2.26 3.16 0.00", "C 3.88 -0.38 0.00", "C -1.03 3.87 0.00", "C 3.88 1.03 0.00", "C 1.43 3.87 0.00", "C 2.65 3.16 0.00", "C -3.48 -3.22 0.00", "C -1.03 -4.64 0.00", "C -4.71 -1.09 0.00", "C 1.43 -4.64 0.00", "C -4.71 1.74 0.00", "C 3.88 -3.22 0.00", "C -3.48 3.87 0.00", "C 5.11 -1.09 0.00", "C -4.71 -2.51 0.00", "C 0.20 -5.35 0.00", "C -1.03 5.28 0.00", "C 5.11 1.74 0.00"]}, "notes_on_the_results": {"doubts": ["The Cl that was too slow to get away along the normal was taken out all the same, so the slab afterwards lacks it."]}, "run_times": ["r²SCAN relaxation in VASP (150 atoms): 742 s on 32 vCPUs (AMD EPYC).", "single points of a free atom or molecule in VASP, in several spin states (r²SCAN) (1 atoms): 28 s on 16 vCPUs (AMD EPYC).", "a leg of a r²SCAN trajectory in VASP, 3 runs (151 atoms): 2,598 to 8,035 s each on 32 vCPUs (AMD EPYC, Intel Xeon).", "single points in VASP (r²SCAN, r²SCAN+rVV10, PBEsol, RPBE), 2 runs (150 to 151 atoms): 383 to 455 s each on 32 vCPUs (AMD EPYC, Intel Xeon).", "single points of a free atom or molecule in VASP, in several spin states (r²SCAN, r²SCAN+rVV10, PBEsol, RPBE) (1 atoms): 68 s on 16 vCPUs (AMD EPYC).", "r²SCAN single point in VASP, with Bader's charges by critic2 (150 atoms): 205 s on 32 vCPUs (AMD EPYC)."]}